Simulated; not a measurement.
{"property": "hyperfine couplings of a paramagnetic defect, as ESR and ENDOR would see them", "host": "zinc-blende GaAs", "formula": "GaAs", "defect": "Fe on a site of Ga", "symbol": "Fe_Ga", "charge": 0, "spin_S": "5/2", "method": "HSE06 in the plane-wave PAW program VASP 6.6.1 (a patched build), in a supercell at a fixed spin. The starting structure and the spin came from an earlier search over sites, shapes and spins, in r²SCAN and HSE06 in our DFT code.", "no_result": "Its calculation didn't finish. So it has no couplings here, which says nothing of the real defect's.", "run_times": ["an HSE06 relaxation and hyperfine couplings in VASP, with no result as it passed its time limit: 60,004 s on 32 vCPUs (Intel Xeon)."]}